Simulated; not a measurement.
{"formula": "Ti3C2O", "space_group": "C2/m", "property": "orbital make-up of the electronic states", "method": {"name": "r²SCAN, with Löwdin's projections of the states", "program": "our DFT code", "known_error": "In our tests on 61 crystals, our DFT code and VASP agreed within 0.05 eV on a centre and 1 point on a share nine times in ten, but another choice of orbitals often changes a share by 10 to 60% of itself, and typically moves a centre by 0.1 eV, or by 0.3 for an early metal's d and 0.7 for a metal's p."}, "notes": ["Our DFT code projects the states on free atoms' orbitals, made orthogonal by Löwdin's method, and our own script averages over energy, so counts and shares are approximate.", "A shell's centre is the mean energy of the middle 80% of its filled states, over all its element's atoms, and its marks are the means around their 10% and 90% points. Its count includes its share of the bonds, so a formally empty shell has one too.", "What a shell has below the lowest energy that is counted, as in the 2s bands of N, O and F, is left out, so its count can be short.", "Energies are from the Fermi level, and states are counted down to −12 eV. A shell may have gaps between its marks, so its centre is a mean and needn't be a level. Weight in a distant band can pull a mark far out, and the centre too.", "Densities of states are of both spins, and are converged to about 5%, except beside narrow peaks and in dips. Those at the Fermi level are averaged over about 0.1 eV, so beside a steep edge they take in its tail.", "The rest of the states lies in shells that aren't named, such as most elements' outer s, or in no orbital, as between the atoms. Most metals' empty p shells aren't projected on, so their neighbours' counts and shares take in part of that weight."], "structure": {"cell": {"a": 5.276, "b": 9.124, "c": 5.299, "beta": 109.52}, "sites": [["Ti", "4i", 0.2639, 0, 0.7561], ["Ti", "8j", 0.2487, 0.3388, 0.764], ["C", "2a", 0, 0, 0], ["C", "2d", 0, 0.5, 0.5], ["C", "4g", 0, 0.3333, 0], ["O", "4h", 0, 0.166, 0.5]], "relaxed_in": "r²SCAN", "starting_structure": "a guess, made by putting other elements into another crystal's structure, and relaxing or resizing it with learned potentials"}, "values": {"filled_shells": {"Ti 3d": {"electrons_per_atom": 2.6, "centre_eV": -3.65, "lower_mark_eV": -8.4, "upper_mark_eV": -0.5}, "C 2p": {"electrons_per_atom": 3.4, "centre_eV": -3.75, "lower_mark_eV": -5.5, "upper_mark_eV": -2.3}, "O 2p": {"electrons_per_atom": 5.0, "centre_eV": -6.56, "lower_mark_eV": -7.4, "upper_mark_eV": -4.3}}, "states_at_the_fermi_level_per_eV_per_atom": 0.36, "mean_states_per_eV_per_atom_in_ranges_from_the_fermi_level": {"−1.5 to 0 eV": 0.21, "−0.3 to 0 eV": 0.35, "0 to 0.3 eV": 0.33, "0 to 1.5 eV": 0.48}, "shares_at_the_fermi_level_percent": {"Ti 3d": 87, "C 2p": 7, "O 2p": 5, "the rest": 2}, "states_at_the_fermi_level_per_eV_per_atom_of_its_element": {"Ti 3d": 0.63, "C 2p": 0.075, "O 2p": 0.1}}, "ground_state": {"method": "r²SCAN", "program": "our DFT code", "energy_above_hull_meV_per_atom": 0, "magnetic_order": "none"}, "notes_on_the_results": {"notes": ["Within 1.5 eV of the Fermi level the density of states, per eV and atom and averaged over about 0.1 eV, is highest (0.82) at the upper end of that range. Within 1.5 eV of the Fermi level it is lowest (0.088) at −1.45 eV."]}, "run_times": {"this_property": ["Our DFT code, r²SCAN single point with density of states (12 atoms, 448 k-points, 2,925-point k-mesh for the density of states): 37 s on 16 vCPUs (AMD EPYC)."]}}